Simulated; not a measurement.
{"formula": "Ca3Ag7Ge4", "space_group": "Imm2", "property": "plasma frequency and Fermi velocity", "method": {"name": "r²SCAN", "program": "The DFT code and BoltzTraP2 26.3.1", "known_error": "In our tests on 28 metals, its plasma frequencies missed the measured ones by 13% in the median and were mostly too high, most of all in the magnets Fe and FeSn, at 1.7 and 2.6 times the measured."}, "notes": ["BoltzTraP2 interpolated the bands from 901 irreducible k-points. The sums over the Fermi surface are at 300 K, without spin–orbit coupling. The plasma frequency is Drude's, unscreened. All electrons are taken to have one mean free path λ, which isn't calculated. Correlations that make electrons heavier are left out."], "values": {"plasma_frequency_eV": 3.49, "rms_fermi_velocity_1e5_m_per_s": 5.82, "resistivity_times_mean_free_path_1e-16_ohm_m2": 25.5, "lowest_plasma_frequency_eV": 2.48, "highest_plasma_frequency_eV": 4.58, "resistivity_times_mean_free_path_along_best_axis_1e-16_ohm_m2": 15.7, "resistivity_times_mean_free_path_along_worst_axis_1e-16_ohm_m2": 47.2}, "structure": {"cell": {"a": 4.542, "b": 13.145, "c": 9.485}, "sites": [["Ca", "2a", 0, 0, 0], ["Ca", "4d", 0, 0.2981, 0.0142], ["Ag", "2a", 0, 0, 0.5224], ["Ag", "2b", 0, 0.5, 0.1924], ["Ag", "2b", 0, 0.5, 0.8336], ["Ag", "4d", 0, 0.1242, 0.279], ["Ag", "4d", 0, 0.3399, 0.3795], ["Ge", "4d", 0, 0.1437, 0.7338], ["Ge", "4d", 0, 0.3317, 0.6548]], "relaxed_in": "r²SCAN", "starting_structure": "a guess, made by putting other elements into another crystal's structure, and relaxing or resizing it with learned potentials"}, "ground_state": {"method": "r²SCAN", "program": "dft", "energy_above_hull_meV_per_atom": 44, "magnetic_order": "none"}, "notes_on_the_results": {"notes": ["The plasma frequency is 4.58 eV along a, 3.07 along c and 2.48 along b, with a root mean square of 3.49. On their own k-mesh, these sums have 0.28 states per eV and atom at the Fermi level.", "The resistivity times λ is 15.7 × 10⁻¹⁶ Ω m² along a, 30.6 along c and 47.2 along b, with a harmonic mean of 25.5."]}, "run_times": {"this_property": ["r²SCAN single point with band energies, 7 runs (14 atoms, 189 k-points): from 22 s (bands at 54 k-points) to 2.4 min (bands at 901 k-points) on 16 vCPUs, summing to 6.9 min.", "BoltzTraP2, band interpolation and Boltzmann transport, 4 runs (14 atoms, 6 bands): from 4 s (54 irreducible k-points) to 11 s (901 irreducible k-points) on 4 vCPUs (AMD EPYC), summing to 27 s.", "Together these used 1.9 vCPU-hours."]}}